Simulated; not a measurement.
{"formula": "Au2ZnAl6", "space_group": "Immm", "property": "plasma frequency and Fermi velocity", "method": {"name": "r²SCAN", "program": "The DFT code and BoltzTraP2 26.3.1", "known_error": "In our tests on 28 metals, its plasma frequencies missed the measured ones by 13% in the median and were mostly too high, most of all in the magnets Fe and FeSn, at 1.7 and 2.6 times the measured."}, "notes": ["BoltzTraP2 interpolated the bands from 1513 irreducible k-points. The sums over the Fermi surface are at 300 K, without spin–orbit coupling. The plasma frequency is Drude's, unscreened. All electrons are taken to have one mean free path λ, which isn't calculated. Correlations that make electrons heavier are left out."], "values": {"plasma_frequency_eV": 6.26, "rms_fermi_velocity_1e5_m_per_s": 10.3, "resistivity_times_mean_free_path_1e-16_ohm_m2": 14.1, "lowest_plasma_frequency_eV": 5.72, "highest_plasma_frequency_eV": 6.61, "resistivity_times_mean_free_path_along_best_axis_1e-16_ohm_m2": 12.8, "resistivity_times_mean_free_path_along_worst_axis_1e-16_ohm_m2": 16.3}, "structure": {"cell": {"a": 4.219, "b": 5.98, "c": 12.677}, "sites": [["Au", "4i", 0, 0, 0.3341], ["Zn", "2a", 0, 0, 0], ["Al", "4h", 0, 0.2534, 0.5], ["Al", "8l", 0, 0.2473, 0.1658]], "relaxed_in": "r²SCAN", "starting_structure": "a guess, made by putting other elements into another crystal's structure, and relaxing or resizing it with learned potentials"}, "ground_state": {"method": "r²SCAN", "program": "dft", "energy_above_hull_meV_per_atom": 0, "magnetic_order": "none"}, "notes_on_the_results": {"notes": ["The plasma frequency is 6.61 eV along a, 6.43 along c and 5.72 along b, with a root mean square of 6.26. On their own k-mesh, these sums have 0.25 states per eV and atom at the Fermi level.", "The resistivity times λ is 12.8 × 10⁻¹⁶ Ω m² along a, 13.8 along c and 16.3 along b, with a harmonic mean of 14.1."]}, "run_times": {"this_property": ["r²SCAN single point with band energies (9 atoms, 320 k-points, bands at 93 k-points): 19 s on 4 vCPUs (AMD EPYC).", "r²SCAN single point with band energies, 6 runs (9 atoms, 320 k-points): from 8 s (bands at 221 k-points) to 20 s (bands at 578 k-points) on 16 vCPUs (AMD EPYC), summing to 81 s.", "BoltzTraP2, band interpolation and Boltzmann transport, 4 runs (9 atoms, 4 bands): from 9 s (93 irreducible k-points) to 20 s (1,513 irreducible k-points) on 4 vCPUs (AMD EPYC), summing to 48 s.", "Together these used 26 vCPU-minutes."]}}